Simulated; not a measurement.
{"formula": "Fr2RbNbTe4", "space_group": "I-42m", "property": "band gap", "method": {"name": "HSE06, without phonons or spin–orbit coupling, but for the values that name the coupling", "program": "dft", "known_error": "In our tests on 150 semiconductors to which it gave 1 to 4 eV, HSE06 missed the measured gap by 0.3 eV on average, and was up to about 1 eV too narrow in ionic ones."}, "notes": ["The change that spin–orbit coupling makes to the gap is from HSE06 made self-consistent with it.", "In our tests on 16 gaps under 4 eV, HSE06 with the coupling was 0.2 eV narrower than measured on average, and it can be 1 eV narrower in an ionic crystal.", "Coordinates of k are in the reciprocal axes of the conventional cell.", "The remaining notes are on the crystal's structure and ground state.", "Nearly all the compounds of Fr from which the hull is built are copies of like elements' compounds, so a missing competing phase is likelier than usual."], "values": {"band_gap_eV": 1.88, "gap_type": "direct", "valence_top_at": "zone-boundary point k = (1, 0, 0)", "conduction_bottom_at": "zone-boundary point k = (1, 0, 0)", "least_direct_gap_eV": 1.88, "band_gap_with_spin_orbit_eV": 1.72, "least_direct_gap_with_spin_orbit_eV": 1.72}, "structure": {"cell": {"a": 9.26, "c": 8.705}, "sites": [["Fr", "4c", 0, 0.5, 0], ["Rb", "2a", 0, 0, 0], ["Nb", "2b", 0, 0, 0.5], ["Te", "8i", 0.1638, 0.1638, 0.3253]], "relaxed_in": "r²SCAN+rVV10", "starting_structure": "a guess, made by putting other elements into another crystal's structure, with its cell estimated from like compounds, by learned potentials and a fit to DFT's volumes"}, "ground_state": {"method": "r²SCAN+rVV10", "program": "dft", "energy_above_hull_meV_per_atom": 13, "band_gap_eV": 1.44, "band_gap_with_spin_orbit_eV": 1.31, "magnetic_order": "none"}, "run_times": {"this_property": ["HSE06 single point with band energies (8 atoms, 45 k-points, bands at 4 k-points): 22 s on 32 vCPUs (Intel Xeon).", "HSE06 single point (8 atoms, 16 k-points): 21 s on 16 vCPUs (Intel Xeon).", "HSE06+SOC single point (8 atoms, 16 k-points): 3.1 min on 32 vCPUs (Intel Xeon).", "Together these used 2.0 vCPU-hours."]}}